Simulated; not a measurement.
{"material": "P-1 CaGe₂O₅(010) on R-3 CaPtF₆(12-32)", "family": "junctions of semiconductors and insulators", "design": {"substrate": "CaPtF6", "film": "CaGe2O5", "fit": 1}, "method": "One abrupt interface between two stoichiometric slabs in vacuum, at 0 K, with the film strained to the substrate. Indices are on the axes of each space group's standard setting. Each crystal was relaxed beforehand in r²SCAN+rVV10 in VASP. The learned potential PET-MAD ranked its faces and endings, and with D3 chose the arrangement, and but for magnetic metals and some other magnets set the film's thinning and inner displacements and each slab's far face, which DFT holds as they are. r²SCAN+rVV10 in our DFT code (PAW, 480 eV, dipole correction) relaxed up to 6 Å on each side of the interface, and the same atoms of each slab alone, for up to three pairs of endings. The values are those of the pair with the highest work of separation less the cost of its two cuts, which is the potential's less what the bare slabs gain in DFT. Band edges are those of the unstrained bulk crystals in HSE06, plus any spin–orbit shift from r²SCAN in VASP, lined up by the atoms' potentials in each slab's middle, and followed to the interface along any field there.", "check_against_measurements": {"summary": "The valence offsets were compared with published measurements on 103 pairs, whatever face was measured, and the conduction offsets on 40, many of them derived from measured gaps. They were 0.91 and 0.93 eV off (root mean square). Half of the valence offsets were within 0.38 eV, but 19 missed by over 1 eV, and the worst by 3.9 eV. Sorted afterwards, those with a face that is said to be made neutral by a partly filled plane, or with a warning of a field, did no better than predicting no change, and those with a gap of over 6 eV were about 1.2 eV off. The work and the dipole are unchecked. About a fifth of the library was added after this comparison: most of its magnets, ordered alloys and semimetals, every crystal of over 24 atoms, and those with Pr, Nd or a noble gas.", "properties": {"valence offset": {"bar": "missed, with a mean error in a change of 0.92 eV, against a bar of 0.35 and 1.76 for predicting no change", "least_change_taken_as_resolved": "0.95 eV"}, "conduction offset": {"bar": "missed, with a mean error in a change of 0.70 eV, against a bar of 0.35 and 1.42 for predicting no change", "least_change_taken_as_resolved": "0.95 eV"}}}, "known_limit": "Our DFT code often warns that a k-mesh, which is shifted off Γ, lacks the crystal's symmetry. For 107 bulk crystals with that warning, the HSE06 gaps were within 0.1 eV of VASP's. Its effect on the slabs is untested.", "warnings": ["Nothing tests how far the two crystals would react in time, or whether this interface could be grown. Other faces, endings or oxygen contents can give very different values."], "caution": "Some of these results are doubtful; see the notes after them.", "substrate": {"formula": "CaPtF6", "space_group": "R-3", "lattice_lengths_A": [5.068, 5.068, 14.946], "face": "(12-32)", "cells_in_the_ending": 1, "outer_planes_before_relaxing": "F₂, F at 0.4 Å, CaPt at 1.3 Å, F₂ at 1.7 Å (the cut goes through a plane of F₂, and leaves it partly filled, with F)", "on_the_relaxed_bare_face": "each element's outermost atom lies at a depth of 0.0 Å for F, 1.5 Å for Pt and 2.0 Å for Ca", "hse06_gap_eV": 4.65, "r2scan_rvv10_gap_without_spin_orbit_coupling_eV": 3.16, "spin_orbit_coupling_included": true, "bare_ionisation_energy_eV": 9.19, "bare_electron_affinity_eV": 4.54}, "film": {"formula": "CaGe2O5", "space_group": "P-1", "lattice_lengths_A": [5.413, 5.526, 6.858], "face": "(010)", "cells_in_the_ending": 1, "outer_planes_before_relaxing": "O, CaGeO at 1.6 Å, O at 2.0 Å, O₂ at 2.7 Å (the cut goes through a plane of CaGeO₂, and leaves it partly filled, with O)", "on_the_relaxed_bare_face": "each element's outermost atom lies at a depth of 0.0 Å for O, 1.1 Å for Ge and 1.1 Å for Ca", "note": "The lattice lengths are the unstrained crystal's, and the bare levels the strained film's.", "hse06_gap_eV": 4.67, "r2scan_rvv10_gap_without_spin_orbit_coupling_eV": 3.48, "spin_orbit_coupling_included": true, "bare_ionisation_energy_eV": 8.88, "bare_electron_affinity_eV": 4.21}, "fit": "2 cells of CaGe₂O₅(010) on 1 of CaPtF₆(12-32), with [101] along [2-201], in 68.4 Å² and 224 atoms; the film is strained by −1.6% and −4.3% in the plane and +2.0% along its normal", "values": {"valence_offset_eV": 0.71, "conduction_offset_eV": 0.74, "work_of_separation_J_per_m2": 0.98, "shortest_distance_across_A": 2.19, "interface_dipole_eV": 0.41, "alignment": "staggered (type II), with the lower conduction edge in CaPtF₆ and the higher valence edge in CaGe₂O₅"}, "standard_errors": {}, "definitions": {"valence_offset_eV": "The film's valence edge less the substrate's.", "conduction_offset_eV": "The film's conduction edge less the substrate's.", "work_of_separation_J_per_m2": "The energy to part the interface into two relaxed slabs, with the film still strained.", "shortest_distance_across_A": "The shortest distance between an atom of the substrate and one of the film.", "interface_dipole_eV": "How far joining raises the film's levels against the substrate's, from where a common vacuum level puts them."}, "search": ["the learned potential PET-MAD, with D3's dispersion, relaxed 32 placings, and has a work of separation of 1.08 J/m² for this one", "CaPtF₆ ends, before relaxing and in one cell of its face, in F₂, F at 0.4 Å, CaPt at 1.3 Å, F₂ at 1.7 Å (the cut goes through a plane of F₂, and leaves it partly filled, with F)", "CaGe₂O₅ ends, before relaxing and in one cell of its face, in O, CaGeO at 1.6 Å, O at 2.0 Å, O₂ at 2.7 Å (the cut goes through a plane of CaGeO₂, and leaves it partly filled, with O)"], "other_endings": [], "bonding": "shortest distance across 2.19 Å (O–Ca, the film's atom first); contacts within 1.17 times their covalent radii and 0.7 Å of both atoms' shortest: O–Ca 2.9 per nm² at 2.19–2.24 Å, Ca–F 5.8 per nm² at 2.23–2.55 Å", "structure": {"cell_A": [[7.685, 0.0, 0.0], [2.34, 8.903, 0.0], [0.0, 0.0, 56.0]], "symbols": "F F F Ca Pt F F F F F F Ca Pt F F F F F F Ca Pt F F F F F F Ca Pt F F F F F F Ca Pt F F F F F F Ca Pt F F F F F F Ca Pt F F F F F F Ca Pt F F F F F F Ca Pt F F F F F F Ca Pt F F F F F F Ca Pt F F F F F F Ca Pt F F F O Ca Ge O O O O Ge Ge O O O O Ge Ca O O Ca Ge O O O O Ge Ge O O O O Ge Ca O O Ca Ge O O O O Ge Ge O O O O Ge Ca O O Ca Ge O O O O Ge Ge O O O O Ge Ca O O Ca Ge O O O O Ge Ge O O O O Ge Ca O O Ca Ge O O O O Ge Ge O O O O Ge Ca O O Ca Ge O O O O Ge Ge O O O O Ge Ca O O Ca Ge O O O O Ge Ge O O O O Ge Ca O", "substrate_atoms": 96, "positions_from_the_learned_potential_A": [[2.44, 6.22, 7.44], [9.3, 8.85, 8.27], [7.5, 6.77, 8.26], [5.67, 7.26, 9.46], [9.3, 7.02, 8.96], [3.87, 0.51, 9.09], [2.97, 3.14, 9.81], [1.22, 1.14, 9.79], [3.43, 7.23, 9.65], [1.57, 5.31, 9.87], [8.41, 7.9, 10.49], [6.76, 1.12, 10.39], [2.97, 1.41, 10.58], [7.04, 3.34, 10.81], [6.67, 6.04, 10.96], [4.54, 4.57, 11.29], [4.74, 1.66, 11.32], [5.28, 8.5, 11.42], [2.09, 2.29, 12.06], [2.38, 4.57, 11.91], [6.29, 4.56, 12.13], [2.67, 6.78, 12.46], [7.49, 0.6, 12.48], [7.76, 7.79, 12.96], [8.05, 4.64, 12.93], [5.89, 3.07, 13.3], [5.54, 5.81, 13.41], [5.68, 8.02, 13.71], [9.52, 8.02, 13.71], [3.66, 1.33, 14.07], [3.15, 4.08, 14.14], [1.09, 2.36, 14.5], [3.59, 8.24, 14.54], [9.21, 6.51, 14.9], [6.37, 0.36, 14.98], [6.68, 2.57, 15.33], [2.84, 2.57, 15.33], [7.0, 4.78, 15.69], [6.5, 7.53, 15.76], [4.43, 5.8, 16.12], [4.59, 2.78, 16.16], [2.53, 1.06, 16.52], [2.03, 3.81, 16.6], [2.34, 6.02, 16.95], [6.18, 6.02, 16.95], [2.65, 8.23, 17.31], [7.5, 2.08, 17.38], [5.44, 0.35, 17.74], [7.93, 6.23, 17.78], [5.87, 4.51, 18.14], [5.37, 7.26, 18.22], [3.34, 0.56, 18.57], [7.18, 0.56, 18.57], [3.66, 2.78, 18.93], [3.15, 5.52, 19.0], [1.09, 3.8, 19.36], [1.25, 0.78, 19.4], [9.21, 7.96, 19.76], [6.37, 1.8, 19.83], [6.68, 4.01, 20.19], [2.84, 4.01, 20.19], [7.0, 6.22, 20.55], [4.16, 0.07, 20.62], [4.43, 7.25, 20.98], [4.59, 4.23, 21.02], [2.53, 2.5, 21.38], [2.03, 5.25, 21.45], [2.36, 7.48, 21.85], [6.18, 7.45, 21.8], [0.41, 0.88, 21.78], [7.62, 3.67, 22.32], [5.68, 2.0, 22.35], [7.93, 7.66, 22.61], [5.92, 5.99, 23.08], [5.31, 8.72, 23.0], [3.58, 1.99, 23.23], [7.4, 1.96, 23.22], [3.69, 3.92, 24.39], [3.2, 6.65, 23.92], [8.86, 4.99, 24.67], [1.44, 1.91, 24.18], [7.26, 0.18, 24.02], [6.7, 3.0, 24.74], [6.69, 5.26, 25.2], [2.93, 5.39, 25.4], [7.57, 7.32, 25.64], [4.96, 0.92, 24.61], [5.26, 8.62, 25.67], [4.68, 5.78, 26.09], [2.62, 4.26, 26.96], [2.3, 6.93, 26.42], [0.82, 0.23, 25.87], [4.68, 0.13, 26.33], [6.5, 0.38, 26.97], [6.71, 8.28, 28.12], [4.21, 1.93, 26.86], [7.53, 5.92, 48.56], [5.95, 4.73, 47.43], [8.25, 6.98, 47.44], [8.44, 8.76, 47.49], [2.26, 6.78, 46.92], [7.1, 6.67, 46.09], [4.65, 6.24, 46.35], [5.7, 0.91, 46.01], [5.59, 7.5, 45.53], [4.02, 0.2, 45.66], [6.73, 4.14, 45.16], [8.8, 8.55, 44.63], [2.7, 6.31, 44.22], [2.73, 8.05, 44.16], [8.03, 6.04, 44.15], [5.73, 6.79, 43.88], [5.59, 4.22, 42.5], [6.1, 0.62, 42.31], [5.92, 7.51, 42.32], [8.66, 4.79, 42.3], [7.58, 7.13, 41.86], [4.67, 6.96, 41.24], [2.25, 6.5, 41.03], [8.34, 5.77, 40.68], [5.84, 3.54, 40.68], [6.75, 5.04, 40.33], [7.0, 0.13, 40.12], [6.44, 8.86, 39.51], [8.03, 6.74, 39.07], [8.09, 8.48, 39.05], [5.58, 6.47, 39.06], [6.08, 2.87, 38.86], [5.94, 0.22, 37.43], [8.79, 5.52, 37.24], [6.27, 3.51, 37.24], [6.34, 5.25, 37.22], [5.26, 7.58, 36.78], [2.36, 7.41, 36.17], [7.62, 6.96, 35.96], [6.03, 6.22, 35.61], [8.53, 8.45, 35.61], [4.43, 5.49, 35.26], [4.68, 0.58, 35.05], [6.79, 4.86, 34.44], [5.71, 7.19, 34.0], [8.44, 4.48, 33.98], [3.26, 6.92, 33.98], [8.8, 7.81, 33.79], [8.62, 5.21, 32.41], [6.38, 5.99, 32.1], [8.98, 8.42, 32.11], [6.66, 1.26, 32.17], [2.93, 7.91, 31.71], [7.63, 7.86, 31.18], [5.33, 7.38, 30.65], [6.32, 2.19, 30.42], [8.8, 4.51, 30.76], [2.1, 5.73, 29.95], [7.32, 5.38, 30.09], [4.52, 5.23, 29.35], [5.96, 3.12, 28.88], [6.16, 4.85, 28.82], [8.6, 6.95, 28.39], [7.01, 5.43, 27.45], [2.52, 1.46, 48.56], [0.93, 0.28, 47.43], [3.24, 2.53, 47.44], [3.43, 4.31, 47.49], [4.93, 2.33, 46.92], [2.09, 2.22, 46.09], [7.32, 1.79, 46.35], [3.02, 5.36, 46.01], [8.26, 3.05, 45.53], [1.35, 4.65, 45.66], [4.06, 8.6, 45.16], [3.79, 4.1, 44.63], [5.37, 1.86, 44.22], [5.4, 3.6, 44.16], [3.01, 1.59, 44.15], [0.72, 2.34, 43.88], [2.92, 8.67, 42.5], [3.42, 5.07, 42.31], [0.91, 3.05, 42.32], [3.65, 0.34, 42.3], [2.57, 2.68, 41.86], [7.35, 2.51, 41.24], [4.92, 2.05, 41.03], [3.33, 1.32, 40.68], [3.17, 8.0, 40.68], [1.74, 0.59, 40.33], [4.33, 4.58, 40.12], [1.42, 4.41, 39.51], [3.02, 2.29, 39.07], [3.08, 4.03, 39.05], [0.56, 2.02, 39.06], [3.41, 7.32, 38.86], [3.27, 4.67, 37.43], [3.78, 1.07, 37.24], [3.6, 7.96, 37.24], [1.33, 0.79, 37.22], [7.93, 3.13, 36.78], [5.03, 2.96, 36.17], [2.6, 2.5, 35.96], [1.01, 1.77, 35.61], [3.52, 4.0, 35.61], [7.1, 1.04, 35.26], [2.01, 5.03, 35.05], [1.78, 0.41, 34.44], [8.38, 2.74, 34.0], [3.43, 0.03, 33.98], [5.93, 2.47, 33.98], [3.78, 3.37, 33.78], [3.58, 0.74, 32.41], [1.36, 1.5, 32.13], [3.97, 3.95, 32.12], [4.0, 5.69, 32.05], [5.63, 3.52, 31.73], [2.64, 3.41, 31.14], [8.02, 2.93, 30.67], [3.7, 6.61, 30.3], [3.81, 0.05, 30.73], [4.67, 1.45, 30.12], [2.3, 0.93, 30.12], [7.09, 0.69, 29.7], [3.26, 7.65, 28.85], [1.0, 0.5, 29.01], [3.38, 2.81, 28.7], [1.46, 1.4, 27.63]], "relaxed_positions_A": [[2.44, 6.22, 7.44], [9.3, 8.85, 8.27], [7.5, 6.77, 8.26], [5.67, 7.26, 9.46], [9.3, 7.02, 8.96], [3.87, 0.51, 9.09], [2.97, 3.14, 9.81], [1.22, 1.14, 9.79], [3.43, 7.23, 9.65], [1.57, 5.31, 9.87], [8.41, 7.9, 10.49], [6.76, 1.12, 10.39], [2.97, 1.41, 10.58], [7.04, 3.34, 10.81], [6.67, 6.04, 10.96], [4.54, 4.57, 11.29], [4.74, 1.66, 11.32], [5.28, 8.5, 11.42], [2.09, 2.29, 12.06], [2.38, 4.57, 11.91], [6.29, 4.56, 12.13], [2.67, 6.78, 12.46], [7.49, 0.6, 12.48], [7.76, 7.79, 12.96], [8.05, 4.64, 12.93], [5.89, 3.07, 13.3], [5.54, 5.81, 13.41], [5.68, 8.02, 13.71], [9.52, 8.02, 13.71], [3.66, 1.33, 14.07], [3.15, 4.08, 14.14], [1.09, 2.36, 14.5], [3.59, 8.24, 14.54], [9.21, 6.51, 14.9], [6.37, 0.36, 14.98], [6.68, 2.57, 15.33], [2.84, 2.57, 15.33], [7.0, 4.78, 15.69], [6.5, 7.53, 15.76], [4.43, 5.8, 16.12], [4.59, 2.78, 16.16], [2.53, 1.06, 16.52], [2.03, 3.81, 16.6], [2.34, 6.02, 16.95], [6.18, 6.02, 16.95], [2.65, 8.23, 17.31], [7.5, 2.08, 17.38], [5.44, 0.35, 17.74], [7.93, 6.23, 17.78], [5.87, 4.51, 18.14], [5.37, 7.26, 18.22], [3.34, 0.56, 18.57], [7.18, 0.56, 18.57], [3.66, 2.78, 18.93], [3.15, 5.52, 19.0], [1.09, 3.8, 19.36], [1.25, 0.78, 19.4], [9.21, 7.96, 19.76], [6.37, 1.8, 19.83], [6.68, 4.01, 20.19], [2.84, 4.01, 20.19], [7.0, 6.22, 20.55], [4.16, 0.07, 20.62], [4.43, 7.25, 20.98], [4.59, 4.23, 21.02], [2.53, 2.5, 21.38], [2.03, 5.25, 21.45], [2.37, 7.49, 21.89], [6.18, 7.45, 21.8], [0.39, 0.87, 21.8], [7.61, 3.65, 22.28], [5.65, 2.01, 22.35], [7.93, 7.69, 22.59], [5.91, 5.99, 23.06], [5.3, 8.73, 22.97], [3.55, 2.01, 23.27], [7.38, 1.97, 23.22], [3.7, 3.99, 24.33], [3.12, 6.7, 23.95], [8.82, 4.94, 24.67], [1.42, 1.92, 24.16], [7.25, 0.21, 24.05], [6.67, 3.04, 24.68], [6.67, 5.27, 25.27], [2.88, 5.4, 25.4], [7.46, 7.36, 25.48], [4.97, 0.97, 24.59], [5.21, 8.73, 25.56], [4.62, 5.86, 26.07], [2.63, 4.2, 26.89], [2.16, 6.86, 26.45], [0.77, 0.12, 25.95], [4.63, 0.14, 26.29], [6.43, 0.34, 26.97], [6.59, 8.28, 28.04], [4.2, 1.92, 26.88], [7.55, 5.92, 48.56], [5.96, 4.73, 47.43], [8.27, 6.98, 47.44], [8.46, 8.76, 47.49], [2.28, 6.78, 46.92], [7.12, 6.67, 46.09], [4.66, 6.25, 46.35], [5.71, 0.91, 46.02], [5.61, 7.5, 45.53], [4.04, 0.2, 45.66], [6.75, 4.15, 45.16], [8.82, 8.55, 44.63], [2.72, 6.31, 44.22], [2.75, 8.05, 44.16], [8.04, 6.04, 44.15], [5.75, 6.79, 43.88], [5.61, 4.22, 42.51], [6.12, 0.62, 42.31], [5.94, 7.51, 42.32], [8.68, 4.8, 42.3], [7.6, 7.13, 41.86], [4.69, 6.96, 41.24], [2.27, 6.51, 41.04], [8.36, 5.77, 40.69], [5.86, 3.55, 40.69], [6.77, 5.04, 40.33], [7.02, 0.13, 40.13], [6.45, 8.86, 39.51], [8.05, 6.74, 39.07], [8.11, 8.48, 39.05], [5.59, 6.47, 39.06], [6.1, 2.87, 38.86], [5.96, 0.22, 37.44], [8.81, 5.52, 37.24], [6.29, 3.51, 37.25], [6.36, 5.25, 37.23], [5.28, 7.58, 36.79], [2.37, 7.42, 36.17], [7.63, 6.96, 35.96], [6.04, 6.22, 35.61], [8.55, 8.45, 35.61], [4.45, 5.49, 35.26], [4.7, 0.58, 35.06], [6.81, 4.86, 34.44], [5.73, 7.2, 34.0], [8.46, 4.48, 33.98], [3.27, 6.92, 33.99], [8.81, 7.81, 33.77], [8.63, 5.2, 32.41], [6.39, 5.99, 32.11], [8.99, 8.41, 32.11], [6.66, 1.26, 32.14], [2.94, 7.91, 31.67], [7.66, 7.85, 31.12], [5.35, 7.37, 30.62], [6.33, 2.18, 30.4], [8.81, 4.49, 30.76], [2.11, 5.72, 29.95], [7.33, 5.37, 30.1], [4.52, 5.22, 29.33], [5.97, 3.12, 28.86], [6.18, 4.86, 28.83], [8.52, 7.07, 28.62], [7.0, 5.5, 27.47], [2.54, 1.47, 48.56], [0.95, 0.28, 47.43], [3.26, 2.53, 47.44], [3.45, 4.31, 47.49], [4.95, 2.33, 46.92], [2.11, 2.22, 46.09], [7.34, 1.79, 46.35], [3.04, 5.36, 46.02], [8.28, 3.05, 45.53], [1.37, 4.65, 45.66], [4.07, 8.6, 45.16], [3.81, 4.1, 44.63], [5.39, 1.86, 44.22], [5.42, 3.6, 44.16], [3.03, 1.59, 44.15], [0.74, 2.34, 43.88], [2.94, 8.67, 42.51], [3.44, 5.07, 42.31], [0.93, 3.06, 42.32], [3.67, 0.34, 42.3], [2.58, 2.68, 41.86], [7.37, 2.51, 41.24], [4.94, 2.05, 41.04], [3.35, 1.32, 40.69], [3.18, 8.0, 40.69], [1.76, 0.59, 40.33], [4.34, 4.58, 40.13], [1.44, 4.41, 39.51], [3.03, 2.29, 39.07], [3.1, 4.03, 39.05], [0.58, 2.02, 39.06], [3.43, 7.32, 38.86], [3.29, 4.67, 37.44], [3.8, 1.07, 37.24], [3.62, 7.96, 37.25], [1.35, 0.8, 37.23], [7.95, 3.13, 36.79], [5.05, 2.96, 36.17], [2.62, 2.51, 35.96], [1.03, 1.77, 35.61], [3.54, 4.0, 35.61], [7.12, 1.04, 35.26], [2.02, 5.03, 35.06], [1.79, 0.41, 34.44], [8.4, 2.74, 34.0], [3.45, 0.03, 33.98], [5.95, 2.47, 33.99], [3.8, 3.36, 33.77], [3.59, 0.72, 32.4], [1.37, 1.5, 32.14], [3.99, 3.95, 32.13], [4.01, 5.7, 32.04], [5.64, 3.51, 31.69], [2.66, 3.39, 31.15], [8.03, 2.91, 30.64], [3.72, 6.6, 30.29], [3.81, 0.05, 30.72], [4.68, 1.44, 30.09], [2.3, 0.93, 30.12], [7.08, 0.68, 29.64], [3.26, 7.64, 28.83], [1.01, 0.5, 29.01], [3.4, 2.83, 28.75], [1.45, 1.37, 27.61]], "largest_force_eV_per_A": 0.052}, "notes_on_the_results": {"warnings": ["CaPtF₆'s bare levels, and so the dipole, are those of its partly filled plane, and may be far from a real surface's. So may the line-up, where the crystals hardly bond.", "In the slab of CaGe₂O₅, the elements' potentials have shifted from the bulk's by amounts that differ by 0.35 eV, and their mean places its edges.", "CaGe₂O₅'s bare levels, and so the dipole, are those of its partly filled plane, and may be far from a real surface's. So may the line-up, where the crystals hardly bond.", "The joined cell has rearranged, moving an atom of F in CaPtF₆ by 1.7 Å, and another search could end elsewhere."]}, "run_times": ["structure search with the learned potential PET-MAD and D3 (224 atoms): 894 s on 16 vCPUs (AMD EPYC).", "r²SCAN+rVV10 potentials and edges of a bulk crystal in our DFT code, 2 runs (8 to 16 atoms): 7 to 10 s each on 16 vCPUs (AMD EPYC, Intel Xeon).", "HSE06 band edges of a bulk crystal in our DFT code, 2 runs (8 to 16 atoms): 7 to 16 s each on 16 vCPUs (AMD EPYC).", "r²SCAN+rVV10 relaxation of a slab in our DFT code, 3 runs (96 to 224 atoms): 53 to 1,835 s each on 16 vCPUs (AMD EPYC, Intel Xeon).", "r²SCAN+rVV10 single point of a slab in our DFT code (224 atoms): 399 s on 60 vCPUs (Intel Xeon).", "r²SCAN+rVV10 single point of a slab in our DFT code, 2 runs (96 to 128 atoms): 103 to 158 s each on 16 vCPUs (AMD EPYC, Intel Xeon)."]}